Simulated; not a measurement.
{"series": "Thermal ALD from Co2(CO)8 and SiH4", "what_changes": "the film or its face", "about": "These values are gathered from the members' own records, and the series may have further members that aren't given here. A pair of members is compared in the methods that have both. The methods disagree on it if two put it in opposite orders, each by more than any stated margin, and it's otherwise too close to tell if one is within that margin. Signs are counted likewise. A percentage is null where the mean size is within the margin. Agreement between methods doesn't show that they're right.", "quantities": [{"quantity": "the lowest temperature at which the film grows, limited or not, in K", "methods_and_checks": ["Our own mean-field simulations of thermal ALD on one face of the film, every 25 °C from 50 to 650 °C, with rate constants from plane-wave DFT: rev-vdW-DF2's structures and vibrations, and each functional's single points. Doses are 10 Pa of the precursor for 2 s and 100 Pa of each co-reactant for 10 s. optB88-vdW is close kin to rev-vdW-DF2, and RPBE has no dispersion, which can give a molecule a false barrier to landing. The model has only the film's own surface and buries free carbon only where a quantity says so, so it can miss the decomposition that ends a real window. It assumes that by-products never return, so that an uphill cycle can run, that a dose of Si or B limits itself, and that just one layer of a compound film can react in a cycle, and mixes freely. It also assumes that H and a co-reactant's own species don't crowd the precursor's, though in DFT's layers they do. Many windows rest on that, so a note gives rev-vdW-DF2's value with shared crowding where it differs. Each cycle has its own list of steps, whose choice can change a carbon-bearing precursor's growth hundreds of times, and decide whether there is any. A full layer can jam, since a step's products need their whole size in it, which can give a false lack of growth. Growth can be very sensitive to those sizes: making one residue 7% smaller cut one cycle's a hundredfold, and giving fragments that differ only in H their own sizes, in place of one, moved some onsets by over 200 K, in several functionals alike. Growth counts as the film's where it's near its composition, the precursor doesn't go on depositing with its residues, and no one foreign solid stays favoured, with over one atom a nm² of its foreign elements on the face, through all the doses (in unlimited growth, the precursor's) of the last cycle, or of most of the last ones where they swing. One usually is after some dose, so a real film may be impure. Growth doesn't count as self-limited where a longer dose of the precursor, or of a co-reactant with Al or Zn, was found to raise the deposit steeply, to several layers. All four functionals put every checked deposition from a halide, a carbonyl or RuO4 too far uphill, by about half of its enthalpy's mean size, so a lack of growth, or etching, may be false even where they agree. This model missed our pass mark against published processes (70% of each outcome right, and temperatures within 50 K, better than guessing their median and 75% in order). So did an earlier version, whose cases guided its changes. It ran at its own doses, on flat faces, and is fitted to no case, but wasn't built blind to any. Growth counted, self-limited or not, at any temperature that the paper tried, unless one foreign solid stayed favoured. The figures are rev-vdW-DF2's. Its new cases are too few for a pass. Of 6 processes that grew the metal, it grew it in 3, but all of those are just old cases with one more dose. In 6 that grew an oxide or a nitride, it grew no metal, but nothing else either. For 7 precursors, its temperatures of decomposition were a mean 219 K from the published ones (42% of the absolute temperature; +162 K with its sign), or 120 K (23%; +40 K) if their carbon can become graphite, against 85 K for guessing their median. Many of the published ones are only upper bounds, and one is disputed. On the old cases, which are no test of the changes, it grew the metal in 19 of the 24 that did (RPBE in 4, and rev-vdW-DF2 in 2 if every adsorbate crowds every other), and wrongly in 3 of the 11 that didn't. It was off by 78 K (16%; +58 K) in 18 lowest reported temperatures of growth, against 47 K for guessing, and by 267 K (50%; +255 K) in 8 of decomposition, or 126 K (24%; +37 K) with graphite, against 86 K. Temperatures outside 50 to 650 °C count as those ends, and without graphite 9 of the 15 precursors didn't decompose below 650 °C. Most of the processes that grew the metal burn the ligands of Ru, Rh or Ir, and none confirms the model's growth from a chloride, or of a silicide or an aluminide. The model also missed our pass mark on published processes for Co, Cu, Ni, Pt, W and four nitrides, with no silicide or aluminide among them. They were listed beforehand, but the model was then changed after runs on closely related cycles, and a few weren't calculated. In rev-vdW-DF2 it grew the metal in 13 of 15 that did (7 if every adsorbate crowds every other, and 4 in RPBE), though two of those were only a Cu precursor's own decomposition. The count stayed at 13 until more of nitrogen's steps were added, which made it 14, but that came after these results had been seen, so the gain is no test. It grew the metal in just 2 of 12 more that had been set aside as poorer tests. It grew a conducting nitride in 2 of 10 that did, and only from 450 °C. Of 28 that gave an oxide, another nitride or nothing, it wrongly grew the conductor in 11 (4 with that crowding), and nothing in 14. With O₂ or O₃ as the only co-reactant, all 12 processes of Co, Cu, Ni and W really gave oxides, but it gave the metal in 7. It was off by a mean 122 K (23% of the absolute temperature; +89 K with its sign) in 11 lowest reported temperatures of growth, most of all on the nitrides, against 79 K for guessing their median. In 11 temperatures of decomposition, many only bounds and none on Cu or Ni, it was off by 264 K (51%; +264 K), or 135 K (26%; +84 K) with graphite, against 66 K. Those figures count as 650 °C the 2 that didn't grow below that, and the 7 that didn't decompose (1 with graphite)."], "members": [{"member": "CoSi(100)", "note": "None up to 923 K in rev-vdW-DF2, r²SCAN+rVV10, optB88-vdW and RPBE. Any metal from the precursor by itself grows at this compound face's rates, though it would soon cover the face, so such growth may be false. The precursor's carbon has no sink in the model's main runs, so any that stays shuts the face, and limits the growth by assumption. A lack of deposition by the precursor alone, or a window's upper end, is therefore no sign that it's stable. In the other limit, if its carbon can also become graphite with no barrier, which may be too easy, the precursor alone first goes on depositing at 125 °C in rev-vdW-DF2. Only bare C atoms and chains become graphite, so any other fragments can jam the face, and delay that by over 100 K."}, {"member": "CoSi₂(110)", "note": "None up to 923 K in rev-vdW-DF2, r²SCAN+rVV10 and optB88-vdW. With shared crowding, 398 K. The cycles already deposit from 323 K in rev-vdW-DF2 (solid SiO2), 323 K in r²SCAN+rVV10 (solid SiO2) and 323 K in optB88-vdW (solid SiO2), and only the favouring of that solid keeps this from counting. How much of it would form wasn't calculated. Any metal from the precursor by itself grows at this compound face's rates, though it would soon cover the face, so such growth may be false. The precursor's carbon has no sink in the model's main runs, so any that stays shuts the face, and limits the growth by assumption. A lack of deposition by the precursor alone, or a window's upper end, is therefore no sign that it's stable. In the other limit, if its carbon can also become graphite with no barrier, which may be too easy, the precursor alone first goes on depositing at 225 °C in rev-vdW-DF2. Only bare C atoms and chains become graphite, so any other fragments can jam the face, and delay that by over 100 K. In rev-vdW-DF2 at 100 to 400 °C a dose converts or removes nearly all of the main solid in the one layer within reach, so with a deeper reach it might go on.", "RPBE": 348.0}, {"member": "CoSi₂(111)", "note": "None up to 923 K in rev-vdW-DF2, r²SCAN+rVV10 and optB88-vdW. The cycles already deposit from 523 K in rev-vdW-DF2 (solid SiC), 448 K in r²SCAN+rVV10 (solid SiC) and 523 K in optB88-vdW (solid SiC), and only the favouring of that solid keeps this from counting. How much of it would form wasn't calculated. Any metal from the precursor by itself grows at this compound face's rates, though it would soon cover the face, so such growth may be false. The precursor's carbon has no sink in the model's main runs, so any that stays shuts the face, and limits the growth by assumption. A lack of deposition by the precursor alone, or a window's upper end, is therefore no sign that it's stable. In the other limit, if its carbon can also become graphite with no barrier, which may be too easy, the precursor alone first goes on depositing at 275 °C in rev-vdW-DF2. Only bare C atoms and chains become graphite, so any other fragments can jam the face, and delay that by over 100 K. In rev-vdW-DF2 at 375 °C a dose converts or removes nearly all of the main solid in the one layer within reach, so with a deeper reach it might go on.", "RPBE": 548.0}]}, {"quantity": "the lowest temperature at which the precursor by itself goes on depositing its metal, or a carbide, nitride, oxide or phosphide of it, in K", "methods_and_checks": ["Our own mean-field simulations of thermal ALD on one face of the film, every 25 °C from 50 to 650 °C, with rate constants from plane-wave DFT: rev-vdW-DF2's structures and vibrations, and each functional's single points. Doses are 10 Pa of the precursor for 2 s and 100 Pa of each co-reactant for 10 s. optB88-vdW is close kin to rev-vdW-DF2, and RPBE has no dispersion, which can give a molecule a false barrier to landing. The model has only the film's own surface and buries free carbon only where a quantity says so, so it can miss the decomposition that ends a real window. It assumes that by-products never return, so that an uphill cycle can run, that a dose of Si or B limits itself, and that just one layer of a compound film can react in a cycle, and mixes freely. It also assumes that H and a co-reactant's own species don't crowd the precursor's, though in DFT's layers they do. Many windows rest on that, so a note gives rev-vdW-DF2's value with shared crowding where it differs. Each cycle has its own list of steps, whose choice can change a carbon-bearing precursor's growth hundreds of times, and decide whether there is any. A full layer can jam, since a step's products need their whole size in it, which can give a false lack of growth. Growth can be very sensitive to those sizes: making one residue 7% smaller cut one cycle's a hundredfold, and giving fragments that differ only in H their own sizes, in place of one, moved some onsets by over 200 K, in several functionals alike. Growth counts as the film's where it's near its composition, the precursor doesn't go on depositing with its residues, and no one foreign solid stays favoured, with over one atom a nm² of its foreign elements on the face, through all the doses (in unlimited growth, the precursor's) of the last cycle, or of most of the last ones where they swing. One usually is after some dose, so a real film may be impure. Growth doesn't count as self-limited where a longer dose of the precursor, or of a co-reactant with Al or Zn, was found to raise the deposit steeply, to several layers. All four functionals put every checked deposition from a halide, a carbonyl or RuO4 too far uphill, by about half of its enthalpy's mean size, so a lack of growth, or etching, may be false even where they agree. This model missed our pass mark against published processes (70% of each outcome right, and temperatures within 50 K, better than guessing their median and 75% in order). So did an earlier version, whose cases guided its changes. It ran at its own doses, on flat faces, and is fitted to no case, but wasn't built blind to any. Growth counted, self-limited or not, at any temperature that the paper tried, unless one foreign solid stayed favoured. The figures are rev-vdW-DF2's. Its new cases are too few for a pass. Of 6 processes that grew the metal, it grew it in 3, but all of those are just old cases with one more dose. In 6 that grew an oxide or a nitride, it grew no metal, but nothing else either. For 7 precursors, its temperatures of decomposition were a mean 219 K from the published ones (42% of the absolute temperature; +162 K with its sign), or 120 K (23%; +40 K) if their carbon can become graphite, against 85 K for guessing their median. Many of the published ones are only upper bounds, and one is disputed. On the old cases, which are no test of the changes, it grew the metal in 19 of the 24 that did (RPBE in 4, and rev-vdW-DF2 in 2 if every adsorbate crowds every other), and wrongly in 3 of the 11 that didn't. It was off by 78 K (16%; +58 K) in 18 lowest reported temperatures of growth, against 47 K for guessing, and by 267 K (50%; +255 K) in 8 of decomposition, or 126 K (24%; +37 K) with graphite, against 86 K. Temperatures outside 50 to 650 °C count as those ends, and without graphite 9 of the 15 precursors didn't decompose below 650 °C. Most of the processes that grew the metal burn the ligands of Ru, Rh or Ir, and none confirms the model's growth from a chloride, or of a silicide or an aluminide. The model also missed our pass mark on published processes for Co, Cu, Ni, Pt, W and four nitrides, with no silicide or aluminide among them. They were listed beforehand, but the model was then changed after runs on closely related cycles, and a few weren't calculated. In rev-vdW-DF2 it grew the metal in 13 of 15 that did (7 if every adsorbate crowds every other, and 4 in RPBE), though two of those were only a Cu precursor's own decomposition. The count stayed at 13 until more of nitrogen's steps were added, which made it 14, but that came after these results had been seen, so the gain is no test. It grew the metal in just 2 of 12 more that had been set aside as poorer tests. It grew a conducting nitride in 2 of 10 that did, and only from 450 °C. Of 28 that gave an oxide, another nitride or nothing, it wrongly grew the conductor in 11 (4 with that crowding), and nothing in 14. With O₂ or O₃ as the only co-reactant, all 12 processes of Co, Cu, Ni and W really gave oxides, but it gave the metal in 7. It was off by a mean 122 K (23% of the absolute temperature; +89 K with its sign) in 11 lowest reported temperatures of growth, most of all on the nitrides, against 79 K for guessing their median. In 11 temperatures of decomposition, many only bounds and none on Cu or Ni, it was off by 264 K (51%; +264 K), or 135 K (26%; +84 K) with graphite, against 66 K. Those figures count as 650 °C the 2 that didn't grow below that, and the 7 that didn't decompose (1 with graphite)."], "members": [{"member": "CoSi(100)", "note": "Perhaps lower in RPBE. Any metal from the precursor by itself grows at this compound face's rates, though it would soon cover the face, so such growth may be false. The precursor's carbon has no sink in the model's main runs, so any that stays shuts the face, and limits the growth by assumption. A lack of deposition by the precursor alone, or a window's upper end, is therefore no sign that it's stable. In the other limit, if its carbon can also become graphite with no barrier, which may be too easy, the precursor alone first goes on depositing at 125 °C in rev-vdW-DF2. Only bare C atoms and chains become graphite, so any other fragments can jam the face, and delay that by over 100 K.", "rev-vdW-DF2": 398.0, "r²SCAN+rVV10": 398.0, "optB88-vdW": 398.0, "RPBE": 323.0}, {"member": "CoSi₂(110)", "note": "With shared crowding, 473 K. Any metal from the precursor by itself grows at this compound face's rates, though it would soon cover the face, so such growth may be false. The precursor's carbon has no sink in the model's main runs, so any that stays shuts the face, and limits the growth by assumption. A lack of deposition by the precursor alone, or a window's upper end, is therefore no sign that it's stable. In the other limit, if its carbon can also become graphite with no barrier, which may be too easy, the precursor alone first goes on depositing at 225 °C in rev-vdW-DF2. Only bare C atoms and chains become graphite, so any other fragments can jam the face, and delay that by over 100 K.", "rev-vdW-DF2": 498.0, "r²SCAN+rVV10": 448.0, "optB88-vdW": 448.0, "RPBE": 648.0}, {"member": "CoSi₂(111)", "note": "Any metal from the precursor by itself grows at this compound face's rates, though it would soon cover the face, so such growth may be false. The precursor's carbon has no sink in the model's main runs, so any that stays shuts the face, and limits the growth by assumption. A lack of deposition by the precursor alone, or a window's upper end, is therefore no sign that it's stable. In the other limit, if its carbon can also become graphite with no barrier, which may be too easy, the precursor alone first goes on depositing at 275 °C in rev-vdW-DF2. Only bare C atoms and chains become graphite, so any other fragments can jam the face, and delay that by over 100 K.", "rev-vdW-DF2": 548.0, "r²SCAN+rVV10": 473.0, "optB88-vdW": 548.0, "RPBE": 548.0}], "agreement": {"all methods but RPBE": {"on_each_member's_sign": {"agree": 3, "disagree": 0}, "on_each_pair's_order": {"agree": 2, "disagree": 0, "too_close_to_tell": 1}}, "all methods": {"on_each_member's_sign": {"agree": 3, "disagree": 0}, "on_each_pair's_order": {"agree": 2, "disagree": 1}}, "r²SCAN+rVV10 against rev-vdW-DF2": {"on_each_member's_sign": {"agree": 3, "disagree": 0}, "on_each_pair's_order": {"agree": 2, "disagree": 0, "too_close_to_tell": 1}, "mean_difference": -41.7, "mean_absolute_difference_as_percent_of_the_mean_size": 8.7, "mean_absolute_difference_in_changes_between_members_as_percent_of_their_mean_size": 50.0}, "optB88-vdW against rev-vdW-DF2": {"on_each_member's_sign": {"agree": 3, "disagree": 0}, "on_each_pair's_order": {"agree": 3, "disagree": 0}, "mean_difference": -16.7, "mean_absolute_difference_as_percent_of_the_mean_size": 3.5, "mean_absolute_difference_in_changes_between_members_as_percent_of_their_mean_size": 33.3}, "RPBE against rev-vdW-DF2": {"on_each_member's_sign": {"agree": 3, "disagree": 0}, "on_each_pair's_order": {"agree": 2, "disagree": 1}, "mean_absolute_difference_as_percent_of_the_mean_size": 15.6, "mean_absolute_difference_in_changes_between_members_as_percent_of_their_mean_size": 150.0}}}, {"quantity": "the lowest temperature at which the precursor by itself goes on depositing if its carbon can also become graphite with no barrier, in K", "methods_and_checks": ["Our own mean-field simulations of thermal ALD on one face of the film, every 25 °C from 50 to 650 °C, with rate constants from plane-wave DFT: rev-vdW-DF2's structures and vibrations, and each functional's single points. Doses are 10 Pa of the precursor for 2 s and 100 Pa of each co-reactant for 10 s. optB88-vdW is close kin to rev-vdW-DF2, and RPBE has no dispersion, which can give a molecule a false barrier to landing. The model has only the film's own surface and buries free carbon only where a quantity says so, so it can miss the decomposition that ends a real window. It assumes that by-products never return, so that an uphill cycle can run, that a dose of Si or B limits itself, and that just one layer of a compound film can react in a cycle, and mixes freely. It also assumes that H and a co-reactant's own species don't crowd the precursor's, though in DFT's layers they do. Many windows rest on that, so a note gives rev-vdW-DF2's value with shared crowding where it differs. Each cycle has its own list of steps, whose choice can change a carbon-bearing precursor's growth hundreds of times, and decide whether there is any. A full layer can jam, since a step's products need their whole size in it, which can give a false lack of growth. Growth can be very sensitive to those sizes: making one residue 7% smaller cut one cycle's a hundredfold, and giving fragments that differ only in H their own sizes, in place of one, moved some onsets by over 200 K, in several functionals alike. Growth counts as the film's where it's near its composition, the precursor doesn't go on depositing with its residues, and no one foreign solid stays favoured, with over one atom a nm² of its foreign elements on the face, through all the doses (in unlimited growth, the precursor's) of the last cycle, or of most of the last ones where they swing. One usually is after some dose, so a real film may be impure. Growth doesn't count as self-limited where a longer dose of the precursor, or of a co-reactant with Al or Zn, was found to raise the deposit steeply, to several layers. All four functionals put every checked deposition from a halide, a carbonyl or RuO4 too far uphill, by about half of its enthalpy's mean size, so a lack of growth, or etching, may be false even where they agree. This model missed our pass mark against published processes (70% of each outcome right, and temperatures within 50 K, better than guessing their median and 75% in order). So did an earlier version, whose cases guided its changes. It ran at its own doses, on flat faces, and is fitted to no case, but wasn't built blind to any. Growth counted, self-limited or not, at any temperature that the paper tried, unless one foreign solid stayed favoured. The figures are rev-vdW-DF2's. Its new cases are too few for a pass. Of 6 processes that grew the metal, it grew it in 3, but all of those are just old cases with one more dose. In 6 that grew an oxide or a nitride, it grew no metal, but nothing else either. For 7 precursors, its temperatures of decomposition were a mean 219 K from the published ones (42% of the absolute temperature; +162 K with its sign), or 120 K (23%; +40 K) if their carbon can become graphite, against 85 K for guessing their median. Many of the published ones are only upper bounds, and one is disputed. On the old cases, which are no test of the changes, it grew the metal in 19 of the 24 that did (RPBE in 4, and rev-vdW-DF2 in 2 if every adsorbate crowds every other), and wrongly in 3 of the 11 that didn't. It was off by 78 K (16%; +58 K) in 18 lowest reported temperatures of growth, against 47 K for guessing, and by 267 K (50%; +255 K) in 8 of decomposition, or 126 K (24%; +37 K) with graphite, against 86 K. Temperatures outside 50 to 650 °C count as those ends, and without graphite 9 of the 15 precursors didn't decompose below 650 °C. Most of the processes that grew the metal burn the ligands of Ru, Rh or Ir, and none confirms the model's growth from a chloride, or of a silicide or an aluminide. The model also missed our pass mark on published processes for Co, Cu, Ni, Pt, W and four nitrides, with no silicide or aluminide among them. They were listed beforehand, but the model was then changed after runs on closely related cycles, and a few weren't calculated. In rev-vdW-DF2 it grew the metal in 13 of 15 that did (7 if every adsorbate crowds every other, and 4 in RPBE), though two of those were only a Cu precursor's own decomposition. The count stayed at 13 until more of nitrogen's steps were added, which made it 14, but that came after these results had been seen, so the gain is no test. It grew the metal in just 2 of 12 more that had been set aside as poorer tests. It grew a conducting nitride in 2 of 10 that did, and only from 450 °C. Of 28 that gave an oxide, another nitride or nothing, it wrongly grew the conductor in 11 (4 with that crowding), and nothing in 14. With O₂ or O₃ as the only co-reactant, all 12 processes of Co, Cu, Ni and W really gave oxides, but it gave the metal in 7. It was off by a mean 122 K (23% of the absolute temperature; +89 K with its sign) in 11 lowest reported temperatures of growth, most of all on the nitrides, against 79 K for guessing their median. In 11 temperatures of decomposition, many only bounds and none on Cu or Ni, it was off by 264 K (51%; +264 K), or 135 K (26%; +84 K) with graphite, against 66 K. Those figures count as 650 °C the 2 that didn't grow below that, and the 7 that didn't decompose (1 with graphite)."], "members": [{"member": "CoSi(100)", "note": "Perhaps lower in RPBE. Any metal from the precursor by itself grows at this compound face's rates, though it would soon cover the face, so such growth may be false. The precursor's carbon has no sink in the model's main runs, so any that stays shuts the face, and limits the growth by assumption. A lack of deposition by the precursor alone, or a window's upper end, is therefore no sign that it's stable. In the other limit, if its carbon can also become graphite with no barrier, which may be too easy, the precursor alone first goes on depositing at 125 °C in rev-vdW-DF2. Only bare C atoms and chains become graphite, so any other fragments can jam the face, and delay that by over 100 K.", "rev-vdW-DF2": 398.0, "r²SCAN+rVV10": 398.0, "optB88-vdW": 398.0, "RPBE": 323.0}, {"member": "CoSi₂(110)", "note": "With shared crowding, 473 K. Any metal from the precursor by itself grows at this compound face's rates, though it would soon cover the face, so such growth may be false. The precursor's carbon has no sink in the model's main runs, so any that stays shuts the face, and limits the growth by assumption. A lack of deposition by the precursor alone, or a window's upper end, is therefore no sign that it's stable. In the other limit, if its carbon can also become graphite with no barrier, which may be too easy, the precursor alone first goes on depositing at 225 °C in rev-vdW-DF2. Only bare C atoms and chains become graphite, so any other fragments can jam the face, and delay that by over 100 K.", "rev-vdW-DF2": 498.0, "r²SCAN+rVV10": 448.0, "optB88-vdW": 448.0, "RPBE": 648.0}, {"member": "CoSi₂(111)", "note": "Any metal from the precursor by itself grows at this compound face's rates, though it would soon cover the face, so such growth may be false. The precursor's carbon has no sink in the model's main runs, so any that stays shuts the face, and limits the growth by assumption. A lack of deposition by the precursor alone, or a window's upper end, is therefore no sign that it's stable. In the other limit, if its carbon can also become graphite with no barrier, which may be too easy, the precursor alone first goes on depositing at 275 °C in rev-vdW-DF2. Only bare C atoms and chains become graphite, so any other fragments can jam the face, and delay that by over 100 K.", "rev-vdW-DF2": 548.0, "r²SCAN+rVV10": 473.0, "optB88-vdW": 548.0, "RPBE": 548.0}], "agreement": {"all methods but RPBE": {"on_each_member's_sign": {"agree": 3, "disagree": 0}, "on_each_pair's_order": {"agree": 2, "disagree": 0, "too_close_to_tell": 1}}, "all methods": {"on_each_member's_sign": {"agree": 3, "disagree": 0}, "on_each_pair's_order": {"agree": 2, "disagree": 1}}, "r²SCAN+rVV10 against rev-vdW-DF2": {"on_each_member's_sign": {"agree": 3, "disagree": 0}, "on_each_pair's_order": {"agree": 2, "disagree": 0, "too_close_to_tell": 1}, "mean_difference": -41.7, "mean_absolute_difference_as_percent_of_the_mean_size": 8.7, "mean_absolute_difference_in_changes_between_members_as_percent_of_their_mean_size": 50.0}, "optB88-vdW against rev-vdW-DF2": {"on_each_member's_sign": {"agree": 3, "disagree": 0}, "on_each_pair's_order": {"agree": 3, "disagree": 0}, "mean_difference": -16.7, "mean_absolute_difference_as_percent_of_the_mean_size": 3.5, "mean_absolute_difference_in_changes_between_members_as_percent_of_their_mean_size": 33.3}, "RPBE against rev-vdW-DF2": {"on_each_member's_sign": {"agree": 3, "disagree": 0}, "on_each_pair's_order": {"agree": 2, "disagree": 1}, "mean_absolute_difference_as_percent_of_the_mean_size": 15.6, "mean_absolute_difference_in_changes_between_members_as_percent_of_their_mean_size": 150.0}}}, {"quantity": "the width of the film's window of self-limited growth up to 400 °C, in K (25 for each temperature in it)", "methods_and_checks": ["Our own mean-field simulations of thermal ALD on one face of the film, every 25 °C from 50 to 650 °C, with rate constants from plane-wave DFT: rev-vdW-DF2's structures and vibrations, and each functional's single points. Doses are 10 Pa of the precursor for 2 s and 100 Pa of each co-reactant for 10 s. optB88-vdW is close kin to rev-vdW-DF2, and RPBE has no dispersion, which can give a molecule a false barrier to landing. The model has only the film's own surface and buries free carbon only where a quantity says so, so it can miss the decomposition that ends a real window. It assumes that by-products never return, so that an uphill cycle can run, that a dose of Si or B limits itself, and that just one layer of a compound film can react in a cycle, and mixes freely. It also assumes that H and a co-reactant's own species don't crowd the precursor's, though in DFT's layers they do. Many windows rest on that, so a note gives rev-vdW-DF2's value with shared crowding where it differs. Each cycle has its own list of steps, whose choice can change a carbon-bearing precursor's growth hundreds of times, and decide whether there is any. A full layer can jam, since a step's products need their whole size in it, which can give a false lack of growth. Growth can be very sensitive to those sizes: making one residue 7% smaller cut one cycle's a hundredfold, and giving fragments that differ only in H their own sizes, in place of one, moved some onsets by over 200 K, in several functionals alike. Growth counts as the film's where it's near its composition, the precursor doesn't go on depositing with its residues, and no one foreign solid stays favoured, with over one atom a nm² of its foreign elements on the face, through all the doses (in unlimited growth, the precursor's) of the last cycle, or of most of the last ones where they swing. One usually is after some dose, so a real film may be impure. Growth doesn't count as self-limited where a longer dose of the precursor, or of a co-reactant with Al or Zn, was found to raise the deposit steeply, to several layers. All four functionals put every checked deposition from a halide, a carbonyl or RuO4 too far uphill, by about half of its enthalpy's mean size, so a lack of growth, or etching, may be false even where they agree. This model missed our pass mark against published processes (70% of each outcome right, and temperatures within 50 K, better than guessing their median and 75% in order). So did an earlier version, whose cases guided its changes. It ran at its own doses, on flat faces, and is fitted to no case, but wasn't built blind to any. Growth counted, self-limited or not, at any temperature that the paper tried, unless one foreign solid stayed favoured. The figures are rev-vdW-DF2's. Its new cases are too few for a pass. Of 6 processes that grew the metal, it grew it in 3, but all of those are just old cases with one more dose. In 6 that grew an oxide or a nitride, it grew no metal, but nothing else either. For 7 precursors, its temperatures of decomposition were a mean 219 K from the published ones (42% of the absolute temperature; +162 K with its sign), or 120 K (23%; +40 K) if their carbon can become graphite, against 85 K for guessing their median. Many of the published ones are only upper bounds, and one is disputed. On the old cases, which are no test of the changes, it grew the metal in 19 of the 24 that did (RPBE in 4, and rev-vdW-DF2 in 2 if every adsorbate crowds every other), and wrongly in 3 of the 11 that didn't. It was off by 78 K (16%; +58 K) in 18 lowest reported temperatures of growth, against 47 K for guessing, and by 267 K (50%; +255 K) in 8 of decomposition, or 126 K (24%; +37 K) with graphite, against 86 K. Temperatures outside 50 to 650 °C count as those ends, and without graphite 9 of the 15 precursors didn't decompose below 650 °C. Most of the processes that grew the metal burn the ligands of Ru, Rh or Ir, and none confirms the model's growth from a chloride, or of a silicide or an aluminide. The model also missed our pass mark on published processes for Co, Cu, Ni, Pt, W and four nitrides, with no silicide or aluminide among them. They were listed beforehand, but the model was then changed after runs on closely related cycles, and a few weren't calculated. In rev-vdW-DF2 it grew the metal in 13 of 15 that did (7 if every adsorbate crowds every other, and 4 in RPBE), though two of those were only a Cu precursor's own decomposition. The count stayed at 13 until more of nitrogen's steps were added, which made it 14, but that came after these results had been seen, so the gain is no test. It grew the metal in just 2 of 12 more that had been set aside as poorer tests. It grew a conducting nitride in 2 of 10 that did, and only from 450 °C. Of 28 that gave an oxide, another nitride or nothing, it wrongly grew the conductor in 11 (4 with that crowding), and nothing in 14. With O₂ or O₃ as the only co-reactant, all 12 processes of Co, Cu, Ni and W really gave oxides, but it gave the metal in 7. It was off by a mean 122 K (23% of the absolute temperature; +89 K with its sign) in 11 lowest reported temperatures of growth, most of all on the nitrides, against 79 K for guessing their median. In 11 temperatures of decomposition, many only bounds and none on Cu or Ni, it was off by 264 K (51%; +264 K), or 135 K (26%; +84 K) with graphite, against 66 K. Those figures count as 650 °C the 2 that didn't grow below that, and the 7 that didn't decompose (1 with graphite)."], "members": [{"member": "CoSi(100)", "note": "Any metal from the precursor by itself grows at this compound face's rates, though it would soon cover the face, so such growth may be false. The precursor's carbon has no sink in the model's main runs, so any that stays shuts the face, and limits the growth by assumption. A lack of deposition by the precursor alone, or a window's upper end, is therefore no sign that it's stable. In the other limit, if its carbon can also become graphite with no barrier, which may be too easy, the precursor alone first goes on depositing at 125 °C in rev-vdW-DF2. Only bare C atoms and chains become graphite, so any other fragments can jam the face, and delay that by over 100 K.", "rev-vdW-DF2": 0.0, "r²SCAN+rVV10": 0.0, "optB88-vdW": 0.0, "RPBE": 0.0}, {"member": "CoSi₂(110)", "note": "With shared crowding, 125 K. Any metal from the precursor by itself grows at this compound face's rates, though it would soon cover the face, so such growth may be false. The precursor's carbon has no sink in the model's main runs, so any that stays shuts the face, and limits the growth by assumption. A lack of deposition by the precursor alone, or a window's upper end, is therefore no sign that it's stable. In the other limit, if its carbon can also become graphite with no barrier, which may be too easy, the precursor alone first goes on depositing at 225 °C in rev-vdW-DF2. Only bare C atoms and chains become graphite, so any other fragments can jam the face, and delay that by over 100 K. In rev-vdW-DF2 at 100 to 400 °C a dose converts or removes nearly all of the main solid in the one layer within reach, so with a deeper reach it might go on.", "rev-vdW-DF2": 0.0, "r²SCAN+rVV10": 0.0, "optB88-vdW": 0.0, "RPBE": 325.0}, {"member": "CoSi₂(111)", "note": "Any metal from the precursor by itself grows at this compound face's rates, though it would soon cover the face, so such growth may be false. The precursor's carbon has no sink in the model's main runs, so any that stays shuts the face, and limits the growth by assumption. A lack of deposition by the precursor alone, or a window's upper end, is therefore no sign that it's stable. In the other limit, if its carbon can also become graphite with no barrier, which may be too easy, the precursor alone first goes on depositing at 275 °C in rev-vdW-DF2. Only bare C atoms and chains become graphite, so any other fragments can jam the face, and delay that by over 100 K. In rev-vdW-DF2 at 375 °C a dose converts or removes nearly all of the main solid in the one layer within reach, so with a deeper reach it might go on.", "rev-vdW-DF2": 0.0, "r²SCAN+rVV10": 0.0, "optB88-vdW": 0.0}]}]}